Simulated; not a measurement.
{"material": "amorphous Al₇₅Si₁₀Y₁₀Sc₅ oxide", "family": "silicate, aluminate and oxynitride glasses", "design": {"Al": 75, "Mg": 0, "Sr": 0, "La": 0, "Y": 10, "Sc": 5, "Ta": 0, "Ti": 0, "nitrogen": 0}, "nominal_atomic_percent": {"Al": 29.41, "Si": 3.92, "Y": 3.92, "Sc": 1.96, "O": 60.78}, "method": "One small cell of this glass, which a learned potential quenched from the melt. r²SCAN in the DFT code relaxed the atoms without spin, in a cell whose volume the potential had set, and HSE06 was run on the result. A gap lies between a cell's highest filled and lowest empty levels at Γ, so tail and defect states count. The formation energy is from the elements' crystals and O₂ and N₂ molecules, with no correction. The quench is many orders of magnitude faster than any real melt's, and the glass has no hydrogen or pores, so a deposited film may be denser or lighter. This composition may crystallise or unmix when it is really melted.", "check_against_measurements": "None of these values has been checked against measurements.", "atoms_in_the_cell": {"Al": 23, "O": 48, "Sc": 2, "Si": 3, "Y": 3}, "shows_crystalline_order": false, "formation_energy_ev_per_atom": -3.207, "r2scan_gap_ev": 4.409, "hse06_gap_ev": 5.481, "relaxation": {"converged": true, "steps": 5, "energy_change_ev": -0.052, "largest_force_left_ev_per_angstrom": 0.05}, "structure_from_the_learned_potential": {"cubic_cell_side_angstrom": 9.822, "positions_angstrom": {"Al": [[8.348, 5.302, 3.45], [3.098, 4.029, 2.987], [0.579, 0.508, 3.253], [4.455, 8.31, 0.841], [1.875, 8.721, 5.515], [7.015, 8.301, 0.073], [5.386, 5.834, 2.736], [9.316, 6.386, 9.566], [4.456, 8.502, 7.551], [0.067, 7.611, 2.899], [1.208, 5.348, 5.253], [4.691, 9.789, 5.126], [3.402, 5.775, 0.278], [2.417, 1.049, 0.896], [4.289, 6.644, 5.101], [8.691, 3.632, 6.581], [1.756, 8.374, 8.813], [4.358, 3.099, 0.307], [0.64, 5.075, 1.704], [9.536, 0.992, 6.047], [2.533, 2.2, 5.237], [6.734, 8.233, 3.328], [7.866, 2.441, 4.226]], "O": [[2.656, 8.742, 7.366], [1.99, 3.635, 4.314], [8.169, 4.144, 4.832], [9.234, 1.888, 0.4], [8.227, 7.264, 3.428], [9.399, 9.463, 1.998], [6.879, 5.067, 2.411], [0.059, 4.721, 9.71], [8.296, 9.35, 9.45], [9.304, 9.179, 6.565], [7.547, 3.89, 7.927], [4.031, 1.493, 4.531], [0.309, 7.424, 8.381], [0.526, 5.883, 3.623], [1.19, 9.795, 9.772], [0.869, 7.179, 5.877], [4.447, 6.698, 1.549], [2.677, 4.999, 8.48], [3.879, 0.096, 1.296], [4.967, 4.19, 7.006], [9.768, 2.245, 7.245], [2.959, 7.524, 9.736], [6.94, 2.228, 2.765], [4.18, 2.946, 2.08], [5.696, 7.025, 4.03], [5.813, 2.204, 9.683], [1.546, 0.74, 5.532], [4.969, 7.018, 6.745], [7.596, 6.659, 9.622], [8.098, 6.727, 6.85], [2.378, 4.882, 1.558], [3.569, 8.373, 4.954], [6.058, 9.695, 4.043], [2.781, 2.384, 9.608], [4.851, 4.752, 9.769], [2.924, 5.61, 5.919], [0.246, 6.826, 1.294], [1.714, 1.454, 2.405], [1.08, 8.716, 3.827], [9.255, 1.349, 4.278], [0.374, 4.614, 6.634], [5.1, 0.165, 6.82], [2.713, 3.03, 6.824], [5.405, 8.348, 9.081], [9.169, 4.112, 2.337], [4.148, 5.187, 3.792], [6.264, 8.614, 1.638], [7.591, 2.004, 5.968]], "Sc": [[1.142, 3.408, 8.426], [5.202, 1.256, 2.643]], "Si": [[9.405, 0.306, 0.479], [3.383, 4.517, 7.071], [9.417, 7.601, 6.835]], "Y": [[5.999, 2.222, 7.469], [7.681, 3.373, 0.882], [6.406, 5.777, 7.897]]}}, "structure_relaxed_by_dft": {"cubic_cell_side_angstrom": 9.822, "positions_angstrom": {"Al": [[8.326, 5.292, 3.44], [3.108, 4.005, 2.999], [0.575, 0.514, 3.234], [4.448, 8.3, 0.846], [1.871, 8.735, 5.515], [7.014, 8.286, 0.078], [5.387, 5.838, 2.738], [9.334, 6.387, 9.584], [4.456, 8.489, 7.54], [0.075, 7.606, 2.915], [1.199, 5.371, 5.269], [4.696, 9.788, 5.12], [3.404, 5.777, 0.291], [2.424, 1.044, 0.887], [4.277, 6.641, 5.089], [8.682, 3.634, 6.576], [1.75, 8.374, 8.814], [4.36, 3.109, 0.311], [0.652, 5.067, 1.727], [9.533, 1.005, 6.052], [2.536, 2.195, 5.237], [6.746, 8.236, 3.336], [7.879, 2.446, 4.223]], "O": [[2.655, 8.744, 7.373], [1.993, 3.612, 4.306], [8.16, 4.146, 4.831], [9.224, 1.889, 0.387], [8.232, 7.251, 3.426], [9.371, 9.474, 2.001], [6.871, 5.066, 2.393], [0.069, 4.716, 9.716], [8.28, 9.351, 9.444], [9.286, 9.189, 6.565], [7.534, 3.895, 7.941], [4.044, 1.499, 4.53], [0.294, 7.439, 8.389], [0.541, 5.878, 3.632], [1.179, 9.789, 9.778], [0.858, 7.198, 5.883], [4.442, 6.692, 1.55], [2.682, 5.001, 8.47], [3.892, 0.1, 1.269], [4.968, 4.192, 7.014], [9.779, 2.266, 7.248], [2.946, 7.517, 9.736], [6.963, 2.217, 2.748], [4.204, 2.931, 2.091], [5.703, 7.024, 4.033], [5.818, 2.217, 9.691], [1.554, 0.742, 5.543], [4.958, 7.0, 6.739], [7.609, 6.642, 9.646], [8.078, 6.741, 6.852], [2.388, 4.85, 1.558], [3.562, 8.374, 4.955], [6.056, 9.701, 4.029], [2.786, 2.388, 9.61], [4.847, 4.759, 9.761], [2.918, 5.606, 5.907], [0.266, 6.819, 1.311], [1.703, 1.451, 2.379], [1.079, 8.729, 3.825], [9.271, 1.359, 4.278], [0.35, 4.637, 6.634], [5.092, 0.159, 6.819], [2.702, 3.041, 6.818], [5.404, 8.304, 9.077], [9.163, 4.115, 2.34], [4.146, 5.191, 3.787], [6.262, 8.605, 1.643], [7.619, 2.006, 5.975]], "Sc": [[1.156, 3.416, 8.411], [5.238, 1.254, 2.614]], "Si": [[9.391, 0.308, 0.483], [3.383, 4.52, 7.064], [9.4, 7.606, 6.839]], "Y": [[6.012, 2.213, 7.483], [7.697, 3.393, 0.847], [6.386, 5.781, 7.929]]}}, "run_times": ["a learned potential's quench at 7 K/ps in LAMMPS, 4 melts to a run, 4 runs (398 to 403 atoms): 2,789 to 3,790 s each on 4 vCPUs (AMD EPYC, Intel Xeon).", "a learned potential's quench of 6 small cells in LAMMPS (79 atoms): 315 s on 4 vCPUs (AMD EPYC).", "r²SCAN relaxation, 6 runs (79 atoms): 10 to 28 s each on 16 vCPUs (AMD EPYC, Intel Xeon).", "r²SCAN single point, 6 runs (79 atoms): 5 to 12 s each on 16 vCPUs (AMD EPYC, Intel Xeon).", "HSE06 single point, 6 runs (79 atoms): 11 to 34 s each on 16 vCPUs (AMD EPYC, Intel Xeon)."]}